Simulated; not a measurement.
{"material": "amorphous As₂₁Ge₇Se₇₂", "family": "chalcogenide glasses", "design": {"Ge": 7, "As": 21, "Sb": 0, "Si": 0, "Ga": 0, "chalcogens": {"Se": 100}}, "nominal_atomic_percent": {"As": 21, "Ge": 7, "Se": 72.0}, "method": "One small cell of this glass, which a learned potential quenched from the melt. r²SCAN-D3 in the DFT code relaxed the atoms without spin, in a cell whose volume the potential had set, and HSE06 was run on the result. A gap lies between a cell's highest filled and lowest empty levels at Γ. The gap without tail states leaves about four orbitals per hundred atoms out of each band. The formation energy is from the elements' crystals, with no correction. The quench is many orders of magnitude faster than any real melt's, and the glass has no hydrogen or pores, so a deposited film may be denser or lighter. This composition may crystallise or unmix when it is really melted. In tests r²SCAN-D3 lowered the potential's resting cells by 20 to 75 meV/atom, so the potential's structures are approximate.", "check_against_measurements": "None of these values has been checked against measurements.", "atoms_in_the_cell": {"As": 16, "Ge": 6, "Se": 57}, "shows_crystalline_order": false, "formation_energy_ev_per_atom": -0.043, "r2scan_gap_ev": 1.336, "r2scan_gap_without_tail_states_ev": 1.837, "hse06_gap_ev": 1.905, "hse06_gap_without_tail_states_ev": 2.429, "relaxation": {"converged": true, "steps": 34, "energy_change_ev": -1.772, "largest_force_left_ev_per_angstrom": 0.048}, "structure_from_the_learned_potential": {"cubic_cell_side_angstrom": 13.499, "positions_angstrom": {"As": [[6.103, 12.751, 2.124], [10.526, 1.988, 10.961], [2.228, 0.428, 7.78], [9.303, 5.035, 0.782], [0.375, 9.893, 7.792], [8.732, 3.873, 3.977], [0.404, 7.082, 11.203], [0.131, 11.457, 0.936], [0.341, 6.301, 7.503], [0.225, 4.749, 3.26], [3.166, 1.676, 4.627], [11.601, 7.438, 2.319], [10.832, 13.341, 0.239], [11.283, 2.965, 6.097], [8.776, 7.7, 4.42], [2.904, 3.958, 9.383]], "Ge": [[5.867, 10.489, 9.267], [9.957, 0.839, 3.58], [12.405, 4.813, 8.914], [9.291, 3.677, 7.423], [3.193, 4.859, 5.109], [7.761, 9.926, 6.947]], "Se": [[1.718, 3.175, 5.904], [1.902, 8.389, 0.773], [4.5, 0.854, 12.754], [9.104, 1.186, 12.755], [13.201, 4.77, 11.159], [9.562, 0.604, 9.239], [7.774, 1.644, 3.939], [7.376, 4.856, 2.252], [10.911, 0.615, 5.742], [6.258, 11.759, 13.426], [7.644, 4.627, 5.985], [9.624, 7.41, 0.908], [11.905, 9.946, 0.096], [10.376, 11.301, 12.482], [1.891, 10.424, 13.121], [12.804, 10.7, 9.832], [12.764, 5.626, 1.221], [4.021, 4.289, 11.568], [2.776, 11.828, 8.928], [5.748, 8.528, 1.63], [12.611, 2.598, 8.072], [12.557, 0.646, 11.284], [4.936, 4.182, 8.075], [11.316, 2.404, 2.389], [0.902, 11.771, 4.619], [10.739, 6.282, 4.273], [12.28, 8.102, 7.421], [0.426, 10.146, 2.973], [1.38, 3.002, 2.014], [2.391, 6.809, 12.573], [4.25, 6.087, 6.853], [6.453, 7.169, 9.903], [8.634, 7.751, 6.821], [1.791, 7.197, 9.233], [2.752, 1.6, 9.808], [8.211, 7.139, 11.454], [8.577, 11.237, 5.132], [7.994, 4.938, 12.232], [12.63, 12.964, 9.243], [4.795, 12.48, 9.936], [5.391, 9.911, 7.015], [12.767, 11.439, 6.277], [8.214, 10.763, 9.129], [5.612, 2.576, 11.563], [5.114, 9.673, 3.597], [9.802, 12.413, 2.252], [5.03, 1.336, 1.475], [13.399, 1.28, 2.594], [2.079, 6.307, 3.58], [4.065, 11.651, 2.841], [4.759, 3.427, 4.08], [7.44, 9.88, 0.728], [5.114, 8.862, 10.828], [10.083, 5.331, 8.94], [4.27, 0.591, 6.493], [7.888, 2.082, 8.524], [10.081, 9.686, 4.172]]}}, "structure_relaxed_by_dft": {"cubic_cell_side_angstrom": 13.499, "positions_angstrom": {"As": [[6.013, 12.081, 2.294], [10.561, 1.755, 11.055], [2.424, 0.643, 8.069], [9.202, 5.18, 0.791], [0.488, 10.134, 7.58], [8.68, 3.905, 3.792], [0.181, 7.32, 10.974], [0.425, 11.608, 0.632], [0.415, 6.523, 7.283], [0.411, 4.961, 3.539], [3.101, 1.775, 4.969], [11.577, 7.666, 2.204], [10.893, 13.001, 0.328], [11.246, 2.949, 5.948], [9.113, 8.565, 4.247], [3.224, 4.112, 9.951]], "Ge": [[5.703, 10.392, 9.38], [9.954, 0.804, 3.333], [12.308, 5.08, 8.573], [9.291, 3.745, 7.204], [3.394, 4.983, 5.294], [7.121, 9.717, 6.819]], "Se": [[1.816, 3.472, 6.208], [1.91, 8.41, 0.621], [3.881, 0.565, 13.368], [9.155, 0.784, 12.802], [12.863, 5.046, 10.879], [9.648, 0.571, 9.177], [7.843, 1.776, 2.975], [7.394, 5.39, 2.411], [10.575, 0.656, 5.641], [6.119, 11.622, 13.439], [7.432, 4.186, 5.805], [9.918, 7.42, 0.434], [12.483, 9.867, 13.231], [10.548, 11.038, 12.47], [2.45, 10.591, 13.325], [12.342, 10.8, 9.199], [12.935, 5.817, 1.497], [4.19, 4.146, 12.246], [2.836, 12.205, 9.477], [5.91, 8.096, 0.831], [12.458, 2.759, 8.051], [12.724, 0.569, 11.342], [5.057, 4.189, 8.314], [11.447, 2.194, 2.099], [1.502, 11.582, 4.391], [10.672, 6.715, 4.238], [12.391, 8.402, 7.026], [0.191, 10.451, 2.759], [1.353, 3.152, 2.194], [2.151, 6.957, 12.329], [4.507, 6.121, 7.088], [5.644, 7.007, 10.276], [7.693, 7.599, 5.946], [1.723, 7.301, 9.097], [2.954, 1.774, 10.151], [7.91, 6.712, 10.822], [8.013, 11.384, 5.375], [8.16, 4.79, 12.155], [12.943, 13.128, 9.225], [5.113, 12.596, 9.992], [4.801, 9.916, 7.228], [13.371, 11.927, 6.033], [8.011, 10.027, 9.006], [5.42, 2.222, 12.632], [5.671, 8.481, 3.137], [9.829, 12.162, 2.336], [4.205, 0.235, 2.161], [0.029, 1.457, 3.05], [2.335, 6.43, 3.714], [4.393, 10.456, 3.132], [4.658, 3.388, 4.081], [7.522, 9.733, 0.329], [4.847, 9.041, 11.117], [10.129, 5.839, 8.036], [4.417, 0.75, 6.747], [8.151, 2.32, 8.791], [10.131, 10.362, 5.558]]}}, "run_times": ["a learned potential's quench at 0.5 K/ps in LAMMPS, 4 melts to a run, 4 runs (400 atoms): 6,294 to 6,357 s each on 4 vCPUs (AMD EPYC).", "a learned potential's quench of 6 small cells in LAMMPS (79 atoms): 157 s on 4 vCPUs (Intel Xeon).", "r²SCAN-D3 relaxation, 6 runs (78 to 82 atoms): 157 to 666 s each on 16 vCPUs (AMD EPYC, Intel Xeon).", "r²SCAN-D3 single point, 6 runs (78 to 82 atoms): 8 to 12 s each on 16 vCPUs (AMD EPYC).", "HSE06 single point, 6 runs (78 to 82 atoms): 26 to 40 s each on 16 vCPUs (AMD EPYC)."]}